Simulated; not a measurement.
{"series": "Pairs of B on a site of C with a defect on a site of C in diamond, at the charge 0", "what_changes": "the partner", "about": "These values are gathered from the members' own records, and the series may have further members that aren't given here. A pair of members is compared in the methods that have both. The methods disagree on it if two put it in opposite orders, each by more than any stated margin, and it's otherwise too close to tell if one is within that margin. Signs are counted likewise. A percentage is null where the mean size is within the margin. Agreement between methods doesn't show that they're right.", "quantities": [{"quantity": "the relaxation volume, in Å³", "methods_and_checks": ["Plane-wave PAW DFT, from supercells' stresses, with each method on its own lattice. Against measurements, and as a share of their mean size, HSE06 missed the volumes of 12 dopants in Si, Ge, GaAs and diamond by 20% on average, the pressure shifts of 16 levels in Si, Ge, GaAs and InP by 19%, and the traceless dipoles of 6 defects in Si and diamond by 26%, with every clear sign right. Most of those levels' shifts are largely the band's own. No other host was checked, and so no oxide or nitride."], "members": [{"member": "Al on a site of C", "HSE06": 10.6, "DD-r²SCAN": 10.7, "r²SCAN": 11.0}, {"member": "As on a site of C", "HSE06": 12.2, "DD-r²SCAN": 12.3, "r²SCAN": 12.5}, {"member": "B on a site of C", "HSE06": 4.3, "DD-r²SCAN": 4.3, "r²SCAN": 4.2}, {"member": "Be on a site of C", "HSE06": 6.1, "DD-r²SCAN": 6.1, "r²SCAN": 6.1}, {"member": "Ge on a site of C", "HSE06": 12.1, "DD-r²SCAN": 12.2, "r²SCAN": 12.4}, {"member": "Mg on a site of C", "HSE06": 10.8, "DD-r²SCAN": 10.8, "r²SCAN": 11.1}, {"member": "N on a site of C", "HSE06": 1.0, "DD-r²SCAN": 1.1, "r²SCAN": 1.1}, {"member": "O on a site of C", "HSE06": 3.8, "DD-r²SCAN": 3.8, "r²SCAN": 3.9}, {"member": "S on a site of C", "HSE06": 9.3, "DD-r²SCAN": 9.4, "r²SCAN": 9.6}, {"member": "Si on a site of C", "HSE06": 10.2, "DD-r²SCAN": 10.3, "r²SCAN": 10.5}, {"member": "Sn on a site of C", "HSE06": 17.3, "DD-r²SCAN": 17.5, "r²SCAN": 17.8}, {"member": "a vacancy of C", "HSE06": 1.5, "DD-r²SCAN": 1.8, "r²SCAN": 1.6}], "agreement": {"margin": 0.7, "all methods": {"on_each_member's_sign": {"agree": 12, "disagree": 0}, "on_each_pair's_order": {"agree": 60, "disagree": 0, "too_close_to_tell": 6}}, "DD-r²SCAN against HSE06": {"on_each_member's_sign": {"agree": 12, "disagree": 0}, "on_each_pair's_order": {"agree": 60, "disagree": 0, "too_close_to_tell": 6}, "mean_difference": 0.0917, "mean_absolute_difference_as_percent_of_the_mean_size": 1.1, "mean_absolute_difference_in_changes_between_members_as_percent_of_their_mean_size": 1.7}, "r²SCAN against HSE06": {"on_each_member's_sign": {"agree": 12, "disagree": 0}, "on_each_pair's_order": {"agree": 60, "disagree": 0, "too_close_to_tell": 6}, "mean_difference": 0.217, "mean_absolute_difference_as_percent_of_the_mean_size": 2.8, "mean_absolute_difference_in_changes_between_members_as_percent_of_their_mean_size": 3.5}}}]}